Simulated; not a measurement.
{"material": "I222 Ag₂BaSnS₄(001) on Ia-3 Sc₂O₃(100)", "family": "junctions of semiconductors and insulators", "design": {"substrate": "Sc2O3", "film": "Ag2BaSnS4", "fit": 1}, "method": "One abrupt interface between two stoichiometric slabs in vacuum, at 0 K, with the film strained to the substrate. Indices are on the axes of each space group's standard setting. Each crystal was relaxed beforehand in r²SCAN+rVV10 in VASP. The learned potential PET-MAD ranked its faces and endings, and with D3 chose the arrangement, and but for magnetic metals and some other magnets set the film's thinning and inner displacements and each slab's far face, which DFT holds as they are. r²SCAN+rVV10 in our DFT code (PAW, 480 eV, dipole correction) relaxed up to 6 Å on each side of the interface, and the same atoms of each slab alone, for up to three pairs of endings. The values are those of the pair with the highest work of separation less the cost of its two cuts, which is the potential's less what the bare slabs gain in DFT. Band edges are those of the unstrained bulk crystals in HSE06, plus any spin–orbit shift from r²SCAN in VASP, lined up by the atoms' potentials in each slab's middle, and followed to the interface along any field there.", "check_against_measurements": {"summary": "The valence offsets were compared with published measurements on 103 pairs, whatever face was measured, and the conduction offsets on 40, many of them derived from measured gaps. They were 0.91 and 0.93 eV off (root mean square). Half of the valence offsets were within 0.38 eV, but 19 missed by over 1 eV, and the worst by 3.9 eV. Sorted afterwards, those with a face that is said to be made neutral by a partly filled plane, or with a warning of a field, did no better than predicting no change, and those with a gap of over 6 eV were about 1.2 eV off. The work and the dipole are unchecked. About a fifth of the library was added after this comparison: most of its magnets, ordered alloys and semimetals, every crystal of over 24 atoms, and those with Pr, Nd or a noble gas.", "properties": {"valence offset": {"bar": "missed, with a mean error in a change of 0.92 eV, against a bar of 0.35 and 1.76 for predicting no change", "least_change_taken_as_resolved": "0.95 eV"}, "conduction offset": {"bar": "missed, with a mean error in a change of 0.70 eV, against a bar of 0.35 and 1.42 for predicting no change", "least_change_taken_as_resolved": "0.95 eV"}}}, "warnings": ["Only those faces of Sc₂O₃ that have small cells were tried, so it may have one of lower energy.", "Nothing tests how far the two crystals would react in time, or whether this interface could be grown. Other faces, endings or oxygen contents can give very different values."], "caution": "Some of these results are doubtful; see the notes after them.", "substrate": {"formula": "Sc2O3", "space_group": "Ia-3", "lattice_lengths_A": [9.841, 9.841, 9.841], "face": "(100)", "cells_in_the_ending": 1, "outer_planes_before_relaxing": "O, Sc₂ at 1.2 Å, Sc₂ at 1.5 Å, O₇ at 2.3 Å (the cut goes through a plane of O₈, and leaves it partly filled, with O)", "on_the_relaxed_bare_face": "each element's outermost atom lies at a depth of 0.0 Å for O and 1.2 Å for Sc", "hse06_gap_eV": 5.69, "r2scan_rvv10_gap_without_spin_orbit_coupling_eV": 4.42, "spin_orbit_coupling_included": false, "bare_ionisation_energy_eV": 6.22, "bare_electron_affinity_eV": 0.53}, "film": {"formula": "Ag2BaSnS4", "space_group": "I222", "lattice_lengths_A": [6.845, 7.15, 8.089], "face": "(001)", "cells_in_the_ending": 1, "outer_planes_before_relaxing": "AgS₂, BaSn at 1.5 Å, AgS₂ at 3.0 Å", "on_the_relaxed_bare_face": "each element's outermost atom lies at a depth of 0.0 Å for S, 0.1 Å for Ag, 1.2 Å for Sn and 1.5 Å for Ba", "note": "The lattice lengths are the unstrained crystal's, and the bare levels the strained film's.", "hse06_gap_eV": 1.32, "r2scan_rvv10_gap_without_spin_orbit_coupling_eV": 0.72, "spin_orbit_coupling_included": true, "bare_ionisation_energy_eV": 5.14, "bare_electron_affinity_eV": 3.82}, "fit": "2 cells of Ag₂BaSnS₄(001) on 1 of Sc₂O₃(100), with [110] along [001], in 96.9 Å² and 256 atoms; the film is strained by +1.7% and −2.7% in the plane and +0.5% along its normal", "values": {"valence_offset_eV": 2.36, "conduction_offset_eV": -2.0, "work_of_separation_J_per_m2": 1.04, "shortest_distance_across_A": 2.11, "interface_dipole_eV": 1.28, "alignment": "straddling (type I), with the lower conduction edge in Ag₂BaSnS₄ and the higher valence edge in Ag₂BaSnS₄"}, "standard_errors": {}, "definitions": {"valence_offset_eV": "The film's valence edge less the substrate's.", "conduction_offset_eV": "The film's conduction edge less the substrate's.", "work_of_separation_J_per_m2": "The energy to part the interface into two relaxed slabs, with the film still strained.", "shortest_distance_across_A": "The shortest distance between an atom of the substrate and one of the film.", "interface_dipole_eV": "How far joining raises the film's levels against the substrate's, from where a common vacuum level puts them."}, "search": ["the learned potential PET-MAD, with D3's dispersion, relaxed 64 placings of 2 pairs of endings, and has a work of separation of 1.09 J/m² for this one", "Sc₂O₃ ends, before relaxing and in one cell of its face, in O, Sc₂ at 1.2 Å, Sc₂ at 1.5 Å, O₇ at 2.3 Å (the cut goes through a plane of O₈, and leaves it partly filled, with O)", "Ag₂BaSnS₄ ends, before relaxing and in one cell of its face, in AgS₂, BaSn at 1.5 Å, AgS₂ at 3.0 Å", "Ag₂BaSnS₄ is chiral, and the search may have laid it in either hand"], "other_endings": ["in the same DFT with Sc₂O₃ ending in O₂, Sc₂ at 1.2 Å, Sc₂ at 1.5 Å, O₆ at 2.3 Å (the cut goes through a plane of O₈, and leaves it partly filled, with O₂), which ranks 0.08 J/m² behind: valence offset +2.92 eV, conduction offset −1.44 eV, dipole +0.16 eV and work of separation 0.85 J/m², with a bare ionisation energy of 7.90 eV for Sc₂O₃ and Ag–O nearest across (its joined cell's furthest atom, of O, moved 0.76 Å)"], "bonding": "shortest distance across 2.11 Å (Ag–O, the film's atom first); contacts within 1.17 times their covalent radii and 0.7 Å of both atoms' shortest: Ag–O 3.1 per nm² at 2.11–2.33 Å, Ba–O 1.0 per nm² at 2.50 Å, S–Sc 5.2 per nm² at 2.61–3.19 Å", "structure": {"cell_A": [[9.841, 0.0, 0.0], [0.0, 9.841, 0.0], [0.0, 0.0, 60.48]], "symbols": "O Sc Sc Sc Sc O O O O O O O O O O O Sc Sc Sc Sc Sc Sc Sc Sc O O O O O O O O O O O O Sc Sc Sc Sc Sc Sc Sc Sc O O O O O O O O O O O O Sc Sc Sc Sc Sc Sc Sc Sc O O O O O O O O O O O O Sc Sc Sc Sc Sc Sc Sc Sc O O O O O O O O O O O O Sc Sc Sc Sc Sc Sc Sc Sc O O O O O O O O O O O O Sc Sc Sc Sc Sc Sc Sc Sc O O O O O O O O O O O O Sc Sc Sc Sc Sc Sc Sc Sc O O O O O O O O O O O Sc Sc Sc Sc O Ag S S Ba Sn S S Ag Ag S S Ba Sn S S Ag Ag S S Ba Sn S S Ag Ag S S Ba Sn S S Ag Ag S S Ba Sn S S Ag Ag S S Ba Sn S S Ag Ag S S Ba Sn S S Ag Ag S S Ba Sn S S Ag Ag S S Ba Sn S S Ag Ag S S Ba Sn S S Ag Ag S S Ba Sn S S Ag Ag S S Ba Sn S S Ag", "substrate_atoms": 160, "positions_from_the_learned_potential_A": [[8.39, 6.14, 7.57], [4.57, 7.18, 8.76], [9.37, 7.32, 8.73], [2.41, 0.12, 9.09], [7.64, 4.93, 8.95], [1.34, 8.16, 9.28], [8.88, 3.5, 9.64], [6.15, 6.56, 9.55], [3.66, 1.53, 9.57], [3.5, 5.94, 9.67], [8.45, 8.69, 9.73], [6.58, 0.97, 9.77], [6.22, 3.91, 10.03], [1.18, 1.06, 10.19], [8.75, 6.11, 10.23], [3.91, 8.7, 9.78], [7.35, 7.49, 11.03], [7.42, 2.4, 10.74], [2.57, 2.32, 11.07], [2.43, 7.29, 10.96], [5.1, 0.45, 10.78], [9.69, 4.53, 11.13], [9.76, 9.53, 11.02], [5.03, 5.15, 10.97], [8.8, 1.18, 11.95], [3.89, 3.72, 11.91], [5.93, 8.7, 11.91], [1.1, 6.07, 11.88], [3.43, 1.04, 12.28], [1.53, 8.73, 12.19], [6.45, 6.02, 12.26], [8.31, 3.84, 12.33], [3.75, 6.43, 12.33], [6.11, 1.56, 12.34], [8.65, 8.36, 12.43], [1.2, 3.4, 12.24], [2.49, 4.91, 13.06], [7.33, 0.06, 13.08], [9.48, 2.44, 13.43], [0.35, 7.39, 13.43], [5.26, 7.39, 13.41], [4.62, 2.43, 13.43], [7.37, 4.92, 13.79], [2.47, 9.83, 13.76], [6.09, 3.4, 14.48], [3.75, 8.32, 14.48], [1.17, 1.52, 14.48], [8.67, 6.44, 14.48], [6.44, 8.78, 14.58], [8.32, 1.07, 14.58], [3.4, 3.85, 14.58], [1.52, 5.99, 14.58], [1.07, 8.67, 14.93], [5.99, 6.09, 14.93], [3.85, 1.17, 14.93], [8.78, 3.75, 14.93], [2.46, 2.46, 15.87], [2.46, 7.38, 15.87], [7.38, 7.38, 15.87], [7.38, 2.46, 15.87], [0.0, 5.27, 15.87], [4.92, 9.49, 15.87], [4.92, 4.57, 15.87], [0.0, 0.35, 15.87], [3.85, 6.09, 16.81], [8.78, 8.67, 16.81], [1.07, 3.75, 16.81], [5.99, 1.17, 16.81], [8.32, 5.99, 17.16], [6.44, 3.85, 17.16], [1.52, 1.07, 17.16], [3.4, 8.78, 17.16], [8.67, 1.52, 17.27], [1.17, 6.44, 17.27], [3.75, 3.4, 17.27], [6.09, 8.32, 17.27], [7.38, 0.0, 17.98], [2.46, 4.92, 17.98], [4.57, 7.38, 18.33], [5.27, 2.46, 18.33], [0.35, 2.46, 18.33], [9.49, 7.38, 18.33], [2.46, 0.0, 18.69], [7.38, 4.92, 18.69], [1.17, 8.32, 19.4], [8.67, 3.4, 19.4], [6.09, 6.44, 19.4], [3.75, 1.52, 19.4], [1.52, 3.85, 19.5], [3.4, 5.99, 19.5], [8.32, 8.78, 19.5], [6.44, 1.07, 19.5], [5.99, 3.75, 19.86], [1.07, 1.17, 19.86], [8.78, 6.09, 19.86], [3.85, 8.67, 19.86], [7.38, 7.38, 20.79], [7.38, 2.46, 20.79], [2.46, 2.46, 20.79], [2.46, 7.38, 20.79], [4.92, 0.35, 20.79], [0.0, 4.57, 20.79], [0.0, 9.49, 20.79], [4.92, 5.27, 20.79], [8.78, 1.17, 21.73], [3.85, 3.75, 21.73], [5.99, 8.67, 21.73], [1.07, 6.09, 21.73], [3.4, 1.07, 22.08], [1.52, 8.78, 22.08], [6.44, 5.99, 22.08], [8.32, 3.85, 22.08], [3.75, 6.44, 22.19], [6.09, 1.52, 22.19], [8.67, 8.32, 22.19], [1.17, 3.4, 22.19], [2.47, 4.91, 22.88], [7.37, 0.02, 22.89], [9.49, 2.46, 23.23], [0.37, 7.4, 23.26], [5.23, 7.4, 23.26], [4.57, 2.45, 23.25], [7.36, 4.94, 23.61], [2.5, 9.79, 23.61], [6.08, 3.44, 24.28], [3.75, 8.29, 24.38], [1.2, 1.49, 24.27], [8.67, 6.44, 24.45], [6.4, 8.81, 24.41], [8.3, 1.1, 24.38], [3.39, 3.81, 24.4], [1.53, 6.0, 24.35], [1.06, 8.67, 24.74], [5.97, 6.13, 24.77], [3.92, 1.13, 24.79], [8.75, 3.76, 24.75], [2.5, 2.39, 25.66], [2.42, 7.4, 25.91], [7.32, 7.54, 25.61], [7.37, 2.52, 25.64], [0.16, 5.26, 25.55], [4.83, 9.39, 25.86], [4.84, 4.66, 25.7], [0.02, 0.35, 25.64], [3.6, 5.91, 26.57], [8.68, 8.79, 26.46], [1.09, 3.69, 26.5], [6.02, 1.13, 26.87], [6.4, 3.9, 26.95], [1.45, 1.11, 27.0], [3.33, 8.81, 27.0], [8.64, 1.63, 26.98], [1.01, 6.31, 27.03], [3.71, 3.27, 27.14], [6.19, 8.3, 27.12], [7.52, 9.74, 27.69], [2.22, 4.91, 27.77], [5.34, 2.63, 27.95], [0.37, 2.41, 27.96], [1.02, 3.85, 29.18], [6.46, 1.5, 52.81], [1.94, 8.76, 52.9], [1.13, 4.08, 52.91], [4.0, 3.96, 51.39], [8.92, 3.96, 51.66], [8.96, 2.02, 50.2], [3.96, 0.98, 50.2], [6.46, 1.5, 49.8], [1.54, 1.5, 49.15], [2.02, 3.98, 48.81], [1.05, 8.87, 48.81], [4.0, 8.89, 47.46], [4.0, 3.97, 47.46], [3.98, 2.0, 46.08], [8.93, 1.01, 46.08], [1.54, 1.51, 45.92], [6.46, 1.51, 44.93], [2.03, 8.87, 44.77], [1.05, 3.98, 44.77], [4.0, 3.97, 43.39], [4.0, 8.89, 43.39], [8.9, 2.0, 42.02], [4.01, 1.01, 42.02], [6.46, 1.51, 41.86], [1.54, 1.51, 40.86], [2.03, 3.95, 40.7], [1.05, 8.91, 40.7], [4.0, 8.89, 39.33], [4.0, 3.97, 39.33], [3.98, 2.0, 37.95], [8.93, 1.01, 37.95], [1.54, 1.51, 37.79], [1.54, 6.43, 36.8], [2.03, 8.87, 36.63], [1.05, 3.98, 36.64], [4.0, 3.97, 35.26], [4.0, 8.89, 35.26], [8.89, 2.01, 33.88], [3.95, 0.99, 33.87], [6.41, 1.59, 33.6], [1.46, 1.42, 32.93], [2.07, 3.89, 32.66], [0.9, 8.87, 32.31], [3.94, 8.69, 31.36], [3.94, 3.94, 31.19], [4.27, 1.73, 30.15], [8.43, 1.21, 29.88], [3.11, 0.5, 28.46], [1.54, 6.42, 52.81], [6.87, 3.84, 52.9], [6.05, 9.01, 52.91], [8.92, 8.88, 51.39], [4.0, 8.88, 51.66], [4.04, 6.94, 50.2], [8.89, 5.91, 50.2], [1.54, 6.42, 49.8], [6.46, 6.42, 49.15], [6.94, 8.9, 48.81], [5.97, 3.95, 48.81], [8.92, 3.97, 47.46], [8.92, 8.89, 47.46], [8.9, 6.92, 46.08], [4.01, 5.94, 46.08], [6.46, 6.43, 45.92], [1.54, 6.43, 44.93], [6.95, 3.95, 44.77], [5.97, 8.91, 44.77], [8.92, 8.89, 43.39], [8.92, 3.97, 43.39], [3.98, 6.92, 42.02], [8.93, 5.94, 42.02], [1.54, 6.43, 41.86], [6.46, 6.43, 40.86], [6.95, 8.87, 40.7], [5.97, 3.98, 40.7], [8.92, 3.97, 39.33], [8.92, 8.89, 39.33], [8.9, 6.92, 37.95], [4.01, 5.94, 37.95], [6.46, 6.43, 37.79], [6.46, 1.51, 36.8], [6.95, 3.95, 36.63], [5.97, 8.91, 36.64], [8.92, 8.89, 35.26], [8.92, 3.97, 35.26], [3.94, 6.88, 33.93], [8.95, 5.96, 33.91], [1.51, 6.49, 33.72], [6.5, 6.4, 32.85], [6.86, 8.87, 32.68], [5.99, 4.02, 32.46], [9.23, 4.3, 31.02], [8.66, 8.96, 31.08], [8.38, 7.2, 29.51], [3.86, 5.85, 29.73], [5.96, 6.79, 28.9]], "relaxed_positions_A": [[8.39, 6.14, 7.57], [4.57, 7.18, 8.76], [9.37, 7.32, 8.73], [2.41, 0.12, 9.09], [7.64, 4.93, 8.95], [1.34, 8.16, 9.28], [8.88, 3.5, 9.64], [6.15, 6.56, 9.55], [3.66, 1.53, 9.57], [3.5, 5.94, 9.67], [8.45, 8.69, 9.73], [6.58, 0.97, 9.77], [6.22, 3.91, 10.03], [1.18, 1.06, 10.19], [8.75, 6.11, 10.23], [3.91, 8.7, 9.78], [7.35, 7.49, 11.03], [7.42, 2.4, 10.74], [2.57, 2.32, 11.07], [2.43, 7.29, 10.96], [5.1, 0.45, 10.78], [9.69, 4.53, 11.13], [9.76, 9.53, 11.02], [5.03, 5.15, 10.97], [8.8, 1.18, 11.95], [3.89, 3.72, 11.91], [5.93, 8.7, 11.91], [1.1, 6.07, 11.88], [3.43, 1.04, 12.28], [1.53, 8.73, 12.19], [6.45, 6.02, 12.26], [8.31, 3.84, 12.33], [3.75, 6.43, 12.33], [6.11, 1.56, 12.34], [8.65, 8.36, 12.43], [1.2, 3.4, 12.24], [2.49, 4.91, 13.06], [7.33, 0.06, 13.08], [9.48, 2.44, 13.43], [0.35, 7.39, 13.43], [5.26, 7.39, 13.41], [4.62, 2.43, 13.43], [7.37, 4.92, 13.79], [2.47, 9.83, 13.76], [6.09, 3.4, 14.48], [3.75, 8.32, 14.48], [1.17, 1.52, 14.48], [8.67, 6.44, 14.48], [6.44, 8.78, 14.58], [8.32, 1.07, 14.58], [3.4, 3.85, 14.58], [1.52, 5.99, 14.58], [1.07, 8.67, 14.93], [5.99, 6.09, 14.93], [3.85, 1.17, 14.93], [8.78, 3.75, 14.93], [2.46, 2.46, 15.87], [2.46, 7.38, 15.87], [7.38, 7.38, 15.87], [7.38, 2.46, 15.87], [0.0, 5.27, 15.87], [4.92, 9.49, 15.87], [4.92, 4.57, 15.87], [0.0, 0.35, 15.87], [3.85, 6.09, 16.81], [8.78, 8.67, 16.81], [1.07, 3.75, 16.81], [5.99, 1.17, 16.81], [8.32, 5.99, 17.16], [6.44, 3.85, 17.16], [1.52, 1.07, 17.16], [3.4, 8.78, 17.16], [8.67, 1.52, 17.27], [1.17, 6.44, 17.27], [3.75, 3.4, 17.27], [6.09, 8.32, 17.27], [7.38, 0.0, 17.98], [2.46, 4.92, 17.98], [4.57, 7.38, 18.33], [5.27, 2.46, 18.33], [0.35, 2.46, 18.33], [9.49, 7.38, 18.33], [2.46, 0.0, 18.69], [7.38, 4.92, 18.69], [1.17, 8.32, 19.4], [8.67, 3.4, 19.4], [6.09, 6.44, 19.4], [3.75, 1.52, 19.4], [1.52, 3.85, 19.5], [3.4, 5.99, 19.5], [8.32, 8.78, 19.5], [6.44, 1.07, 19.5], [5.99, 3.75, 19.86], [1.07, 1.17, 19.86], [8.78, 6.09, 19.86], [3.85, 8.67, 19.86], [7.38, 7.38, 20.79], [7.38, 2.46, 20.79], [2.46, 2.46, 20.79], [2.46, 7.38, 20.79], [4.92, 0.35, 20.79], [0.0, 4.57, 20.79], [0.0, 9.49, 20.79], [4.92, 5.27, 20.79], [8.78, 1.17, 21.73], [3.85, 3.75, 21.73], [5.99, 8.67, 21.73], [1.07, 6.09, 21.73], [3.4, 1.07, 22.08], [1.52, 8.78, 22.08], [6.44, 5.99, 22.08], [8.32, 3.85, 22.08], [3.75, 6.44, 22.19], [6.09, 1.52, 22.19], [8.67, 8.32, 22.19], [1.17, 3.4, 22.19], [2.47, 4.92, 22.88], [7.37, 0.02, 22.89], [9.49, 2.46, 23.23], [0.36, 7.4, 23.26], [5.23, 7.4, 23.26], [4.57, 2.45, 23.25], [7.36, 4.93, 23.61], [2.5, 9.79, 23.62], [6.08, 3.43, 24.29], [3.75, 8.29, 24.38], [1.2, 1.5, 24.27], [8.67, 6.44, 24.45], [6.41, 8.81, 24.41], [8.3, 1.1, 24.38], [3.39, 3.82, 24.4], [1.54, 6.0, 24.36], [1.06, 8.67, 24.74], [5.97, 6.12, 24.77], [3.92, 1.14, 24.79], [8.75, 3.76, 24.76], [2.5, 2.4, 25.65], [2.41, 7.41, 25.91], [7.31, 7.53, 25.62], [7.38, 2.51, 25.65], [0.16, 5.26, 25.56], [4.83, 9.41, 25.86], [4.85, 4.66, 25.71], [0.02, 0.36, 25.64], [3.59, 5.9, 26.57], [8.67, 8.79, 26.45], [1.09, 3.69, 26.5], [6.03, 1.13, 26.85], [6.41, 3.91, 26.98], [1.47, 1.1, 26.99], [3.33, 8.82, 27.0], [8.66, 1.63, 26.99], [1.0, 6.32, 27.03], [3.72, 3.27, 27.13], [6.19, 8.3, 27.14], [7.54, 9.74, 27.69], [2.22, 4.91, 27.77], [5.34, 2.63, 27.95], [0.38, 2.4, 27.97], [1.03, 3.85, 29.19], [6.46, 1.5, 52.81], [1.95, 8.76, 52.91], [1.13, 4.09, 52.92], [4.0, 3.97, 51.39], [8.92, 3.96, 51.67], [8.96, 2.02, 50.2], [3.97, 0.99, 50.21], [6.47, 1.5, 49.81], [1.55, 1.5, 49.16], [2.03, 3.98, 48.81], [1.06, 8.87, 48.81], [4.0, 8.89, 47.46], [4.01, 3.97, 47.47], [3.99, 2.0, 46.09], [8.94, 1.02, 46.09], [1.54, 1.51, 45.93], [6.46, 1.51, 44.93], [2.03, 8.87, 44.77], [1.05, 3.99, 44.77], [4.0, 3.97, 43.4], [4.01, 8.89, 43.4], [8.91, 2.0, 42.02], [4.02, 1.02, 42.02], [6.47, 1.51, 41.86], [1.54, 1.51, 40.87], [2.03, 3.95, 40.7], [1.05, 8.91, 40.71], [4.0, 8.89, 39.33], [4.01, 3.97, 39.33], [3.99, 2.0, 37.96], [8.94, 1.02, 37.96], [1.54, 1.51, 37.8], [1.54, 6.43, 36.8], [2.03, 8.87, 36.64], [1.05, 3.99, 36.64], [4.0, 3.97, 35.26], [4.01, 8.89, 35.27], [8.88, 2.03, 33.87], [3.95, 0.99, 33.87], [6.4, 1.59, 33.61], [1.45, 1.41, 32.97], [2.06, 3.88, 32.68], [0.9, 8.87, 32.32], [3.95, 8.67, 31.34], [3.93, 3.92, 31.2], [4.3, 1.71, 30.16], [8.4, 1.22, 29.9], [3.11, 0.49, 28.46], [1.54, 6.42, 52.81], [6.87, 3.84, 52.91], [6.05, 9.01, 52.92], [8.92, 8.89, 51.39], [4.0, 8.88, 51.67], [4.04, 6.95, 50.2], [8.89, 5.91, 50.21], [1.55, 6.42, 49.81], [6.47, 6.43, 49.16], [6.95, 8.9, 48.81], [5.98, 3.95, 48.81], [8.92, 3.97, 47.46], [8.93, 8.89, 47.47], [8.91, 6.92, 46.09], [4.02, 5.94, 46.09], [6.47, 6.43, 45.93], [1.54, 6.43, 44.93], [6.95, 3.95, 44.77], [5.98, 8.91, 44.77], [8.92, 8.89, 43.4], [8.93, 3.97, 43.4], [3.99, 6.92, 42.02], [8.94, 5.94, 42.02], [1.54, 6.43, 41.86], [6.46, 6.43, 40.87], [6.95, 8.87, 40.7], [5.98, 3.99, 40.71], [8.92, 3.97, 39.33], [8.93, 8.89, 39.33], [8.91, 6.92, 37.96], [4.02, 5.94, 37.96], [6.47, 6.43, 37.8], [6.46, 1.51, 36.8], [6.95, 3.95, 36.64], [5.98, 8.91, 36.64], [8.92, 8.89, 35.26], [8.93, 3.97, 35.27], [3.94, 6.89, 33.94], [8.95, 5.96, 33.92], [1.51, 6.47, 33.73], [6.5, 6.4, 32.84], [6.86, 8.86, 32.7], [6.0, 4.02, 32.44], [9.24, 4.31, 31.02], [8.66, 8.98, 31.1], [8.36, 7.24, 29.5], [3.86, 5.82, 29.73], [5.94, 6.8, 28.91]], "largest_force_eV_per_A": 0.031}, "notes_on_the_results": {"warnings": ["Sc₂O₃'s bare levels, and so the dipole, are those of its partly filled plane, and may be far from a real surface's. So may the line-up, where the crystals hardly bond.", "The joined cell has rearranged, moving an atom of Ag in Ag₂BaSnS₄ by 2.2 Å, and another search could end elsewhere.", "The crystals have begun to react or mix, and the values include that. These atoms have lost at least half of their shortest bonds to their own crystal, and are bonded to the other: 1 S of Ag₂BaSnS₄ (from Ag to Sc) and 1 Ag of Ag₂BaSnS₄ (from S to O)."]}, "run_times": ["structure search with the learned potential PET-MAD and D3 (256 atoms): 768 s on 16 vCPUs (AMD EPYC).", "r²SCAN+rVV10 potentials and edges of a bulk crystal in our DFT code, 2 runs (8 to 40 atoms): 7 to 10 s each on 16 vCPUs (AMD EPYC, Intel Xeon).", "HSE06 band edges of a bulk crystal in our DFT code (40 atoms): 41 s on 60 vCPUs (AMD EPYC).", "HSE06 band edges of a bulk crystal in our DFT code (8 atoms): 9 s on 16 vCPUs (AMD EPYC).", "r²SCAN+rVV10 relaxation of a slab in our DFT code, 5 runs (96 to 256 atoms): 49 to 1,443 s each on 16 vCPUs (AMD EPYC, Intel Xeon).", "r²SCAN+rVV10 single point of a slab in our DFT code, 5 runs (96 to 256 atoms): 26 to 744 s each on 16 vCPUs (AMD EPYC, Intel Xeon)."]}